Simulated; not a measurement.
{"reaction": "Ti(CH3)2Cp2 + AlCl3 → Ti(CH3)Cp2Cl + Al(CH3)Cl2", "what": "Exchange of ligands in the gas: CH3 on Ti changes places with Cl on the Al of AlCl3.", "abbreviations": {"Cp": "cyclopentadienyl, C5H5"}, "about": "One reaction of two uncharged molecules in the gas. The first is a precursor for atomic layer or chemical vapour deposition, a fragment of one or the product of its earlier exchanges, and the other a co-reactant, etchant, by-product or radical that it may meet. Such reactions run where doses overlap, and are only analogues of those on a surface. The reaction was listed by rule, so the same pair may react faster in another way, and its molecules may never have been made. Each is taken as a monomer, though some, such as BH3 and many of Al's, dimerise. Formulas show which atoms are joined, and no multiple bonds.", "method": {"program": "PySCF 2.15.1, in Gaussian basis sets with density fitting. Elements beyond Kr have scalar-relativistic core potentials, and lighter ones no relativity.", "search": "The learned potential OrbMol-v2 searched each molecule's shapes, conformers and spins. It sought the path from random guesses with the bonds half made, and by drawing the free molecules together, and followed each saddle down on both sides. Isomers of one complex are taken to interconvert freely.", "structures": "The lowest few forms of each molecule and the lowest path's saddles were relaxed in ωB97X-D3(BJ), in def2-TZVP with def2-SVP on C and H. So were that path's intermediates, and the reactants' complex and the deepest one where the potential binds them by over 34 kJ/mol, in one whole spin. That functional also gave the harmonic vibrations (by finite differences), the dipoles, the Mayer bond orders and the Hirshfeld charges, whose free atoms are spherical, spin-restricted Hartree–Fock ones.", "energies": "Single points on those structures in def2-TZVPD, with no counterpoise correction. ωB97M-V is the main method, and each molecule has the spin that is lowest in it. Open shells are unrestricted, and so is a singlet saddle, pair's complex or molecule with a partly filled d shell, where ωB97X-D3(BJ) finds that lower. Those states were tested for stability only in that functional, from which the others start. The d⁰ molecules of Cr, Ru and Os were tested too, unless a doubt says otherwise, but are taken as open shells only where all four functionals prefer that by 8 kJ/mol or more, since exact exchange favours it. Other singlet molecules are restricted and untested. r²SCAN has no exact exchange, and usually puts barriers too low. Spin–orbit coupling is left out, but for the levels of free O, OH and halogen atoms, which are from separate first-order PBE0 runs in our DFT code.", "thermal_terms": "Ideal gases at 1 bar, of rigid rotors with unscaled harmonic vibrations, each in one conformer. The entropy of modes under about 100 cm⁻¹ is damped by Grimme's formula. All the methods share these terms.", "rates": "Transition-state theory from the free reactants over each saddle, with Eckart's tunnelling. That is in series with their meeting, as hard spheres 5 Å across, and with the products' parting, by detailed balance with such a meeting (or for a single product, with its falling apart at kT/h). They're forward rates, in the limit of high pressure, with any complex in a steady state. An error of 10 kJ/mol changes one eightfold at 300 °C. The shared entropies' error can be tenfold too, and isn't in the spread."}, "known_errors": ["Against measurements on small molecules, ωB97M-V missed three of our five marks. Its reaction enthalpies are off by 7 kJ/mol on average (8%) in 27 cases with no transition metal, which passed, and by 20 (24%) in 14 with one, which missed. Its 16 rates of abstraction are off threefold on average, which passed. Its 12 other rates are off twentyfold, and their changes between like cases by 106%, which missed. The worst are its only two of transition metals: Ti(NMe2)4 with NH3 is ten million times too slow, for no known reason, and Fe(CO)4 with H2, which changes spin, 20,000 times too fast. Its 20 activation energies are off by 7 kJ/mol (42%), which missed. In that order CCSD(T), which lacks that Ti case, is off by 6%, 16%, elevenfold, eightfold and 21%. Four more cases have no calculated rate. Nearly all the rates are of silanes and germanes, and none is of Mo, W, Ru, Rh or Ir, nor of an exchange between centres, a silylation, an addition to an oxo or a transfer of O.", "In 47 random cases with a rate, most of them small, a separate search from other random starts gave one over ten times higher in 1 (2%), by 300,000 times, and over ten times lower in 2.", "DFT refines only the potential's lowest saddle for a stage, unless that fails. "], "molecules": {"Ti(CH3)2Cp2": {"spin": "singlet", "reacting_bonds": ["Ti–C 2.14 Å, order 1.11"], "dipole_D": 1.65, "symmetry_number": 2}, "AlCl3": {"spin": "singlet", "reacting_bonds": ["Al–Cl 2.07 Å, order 1.27"], "charges_e": ["Al +0.54"], "dipole_D": 0.0, "symmetry_number": 6}, "Ti(CH3)Cp2Cl": {"spin": "singlet", "reacting_bonds": ["Ti–Cl 2.32 Å, order 1.06"], "dipole_D": 3.89, "symmetry_number": 1}, "Al(CH3)Cl2": {"spin": "singlet", "reacting_bonds": ["Al–C 1.93 Å, order 1.13"], "charges_e": ["Al +0.56"], "dipole_D": 2.13, "symmetry_number": 2}}, "reaction_enthalpy_at_298_K_kJ_mol": {"ωB97M-V": -46.0, "PW6B95-D3(BJ)": -52.4, "PBE0-D3(BJ)": -52.6, "r²SCAN-D4": -51.3, "range": "6.6 kJ/mol, 13% of their mean size", "signs": "agree"}, "of_which_zero_point_kJ_mol": 1.2, "reaction_entropy_at_298_K_J_mol_K": 21.0, "ωB97M-V_reaction_free_energy_at_1_bar_kJ_mol": {"100 °C": -53.5, "200 °C": -55.1, "300 °C": -56.5, "400 °C": -57.9}, "paths": [{"whole_spin": "singlet", "tries": 208, "path": "The lowest found. A lower one may exist.", "stages": [{"saddle_between": "the reactants' complex and the products' complex, by descents in DFT", "imaginary_mode_cm-1": "65i", "enthalpy_over_the_free_reactants_at_298_K_kJ_mol": {"ωB97M-V": -60.5, "PW6B95-D3(BJ)": -76.1, "PBE0-D3(BJ)": -68.8, "r²SCAN-D4": -62.8, "range": "15.6 kJ/mol, 23% of their mean size", "signs": "agree"}, "of_which_zero_point_kJ_mol": 8.0, "entropy_at_298_K_J_mol_K": -190.8, "parting": ["Ti–C 2.79 Å, order 0.30", "Al–Cl 2.21 Å, order 0.81"], "forming": ["Ti–Cl 3.18 Å, order 0.27", "Al–C 1.96 Å, order 0.94"], "charge_on_the_first_reactants_atoms_e": 0.38, "structure_Å": "Ti 0.00 0.00 0.00; C -0.15 -1.49 1.57; H 0.17 -2.46 1.17; H -1.19 -1.60 1.92; H 0.48 -1.26 2.44; C -1.65 -1.99 -1.06; H -2.13 -2.85 -0.56; H -1.71 -1.21 -0.26; H -0.62 -2.28 -1.29; C -0.03 1.86 1.37; H 0.86 2.16 1.92; C -1.04 1.00 1.87; H -1.05 0.53 2.85; C -2.03 0.88 0.87; H -2.94 0.28 0.92; C -1.67 1.71 -0.22; H -2.24 1.81 -1.14; C -0.42 2.29 0.07; H 0.13 2.96 -0.59; C 2.21 0.84 -0.12; H 2.48 1.80 0.32; C 1.72 0.63 -1.43; H 1.53 1.40 -2.18; C 1.55 -0.76 -1.62; H 1.17 -1.24 -2.52; C 1.88 -1.41 -0.41; H 1.83 -2.48 -0.23; C 2.27 -0.42 0.53; H 2.58 -0.60 1.55; Al -2.55 -1.15 -2.59; Cl -4.31 -0.13 -1.91; Cl -2.83 -2.35 -4.32; Cl -1.03 0.40 -2.98"}], "lowest_complexes_found": [{"what": "the products' complex", "enthalpy_over_the_free_reactants_at_298_K_kJ_mol": {"ωB97M-V": -140.4, "PW6B95-D3(BJ)": -146.1, "PBE0-D3(BJ)": -147.7, "r²SCAN-D4": -138.2, "range": "9.5 kJ/mol, 7% of their mean size", "signs": "agree"}, "entropy_at_298_K_J_mol_K": -167.6, "parting": ["Ti–C 5.66 Å, order 0.00", "Al–Cl 2.32 Å, order 0.57"], "forming": ["Ti–Cl 2.46 Å, order 0.64", "Al–C 1.94 Å, order 1.10"], "charge_on_the_first_reactants_atoms_e": 0.22}, {"what": "the reactants' complex", "enthalpy_over_the_free_reactants_at_298_K_kJ_mol": {"ωB97M-V": -92.0, "PW6B95-D3(BJ)": -96.6, "PBE0-D3(BJ)": -102.2, "r²SCAN-D4": -95.5, "range": "10.2 kJ/mol, 11% of their mean size", "signs": "agree"}, "entropy_at_298_K_J_mol_K": -165.8, "parting": ["Ti–C 2.21 Å, order 0.81", "Al–Cl 2.13 Å, order 1.10"], "forming": ["Ti–Cl 4.99 Å, order 0.00", "Al–C 2.11 Å, order 0.62"], "other_bonds_between_the_two": ["H–Al 2.12 Å, order 0.13"], "charge_on_the_first_reactants_atoms_e": 0.39}]}], "rates": {"°C": [100, 200, 300, 400], "log10_rate_constant_cm3_per_molecule_and_s": {"ωB97M-V": [-9.6, -10.0, -10.9, -11.6], "PW6B95-D3(BJ)": [-9.6, -9.6, -9.8, -10.4], "PBE0-D3(BJ)": [-9.6, -9.6, -10.2, -11.0], "r²SCAN-D4": [-9.6, -9.8, -10.7, -11.4], "range": [0.0, 0.4, 1.1, 1.2]}, "ωB97M-V_log10_chance_per_collision": [0.0, -0.4, -1.3, -2.1], "ωB97M-V_limited_at_300_°C_by": "a saddle", "ωB97M-V_tunnelling_factor_at_the_highest_saddle": [1.0, 1.0, 1.0, 1.0]}, "doubts": ["Some of these results are doubtful; see the notes after them."], "notes_on_the_results": {"doubts": ["Its highest saddle lies below the free reactants in electronic energy, where transition-state theory overstates the rate. No barrier was sought on the way into the complex before it."]}, "run_times": ["search over shapes, conformers and spins, with the learned potential OrbMol-v2, 2 runs (26 to 29 atoms): 190 to 214 s each on 16 vCPUs (AMD EPYC).", "ωB97X-D3(BJ) relaxations and vibrations, and single points in four functionals, in PySCF (29 atoms): 4,002 s on 8 vCPUs (AMD EPYC).", "search over shapes, conformers and spins, with the learned potential OrbMol-v2, 2 runs (4 to 7 atoms): 13 to 21 s each on 4 vCPUs (AMD EPYC).", "ωB97X-D3(BJ) relaxations and vibrations, and single points in four functionals, in PySCF, 2 runs (4 to 7 atoms): 68 to 96 s each on 4 vCPUs (AMD EPYC).", "ωB97X-D3(BJ) relaxations and vibrations, and single points in four functionals, in PySCF (26 atoms): 2,692 s on 16 vCPUs (Intel Xeon).", "search for a reaction's path, with the learned potential OrbMol-v2, 2 runs (33 atoms): 1,976 to 2,285 s each on 16 vCPUs (AMD EPYC).", "ωB97X-D3(BJ) saddle search and vibrations, and single points in four functionals, in PySCF (33 atoms): 20,172 s on 32 vCPUs (Intel Xeon).", "ωB97X-D3(BJ) relaxation of a complex, its vibrations, and single points in four functionals, in PySCF, 2 runs (33 atoms): 7,812 to 8,503 s each on 32 vCPUs (AMD EPYC)."]}